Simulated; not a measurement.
{"title": "Ordered monolayers of R–SH (R = octyl) on bare monoclinic HfO₂(-111)", "method": "Plane-wave PAW DFT in VASP 6.6.1, at 0 K with no vibrations. rev-vdW-DF2 relaxed the structures, and r²SCAN+rVV10, optB88-vdW and BEEF-vdW are single points on those. The three vdW-DFs use VASP's recommended PAW datasets at 500 eV, and r²SCAN+rVV10 harder ones at 600 eV. The single points have real-space projectors, a dipole correction and on a metal a finer mesh of k-points than the relaxations. Smearing is Gaussian, of 0.15 eV on a metal and otherwise 0.03, and energies are extrapolated to none. At each density, rigid molecules with extended chains were packed from random starts, the learned potential PET-MAD-S with D3 relaxed and varied the best of those, and DFT relaxed the lowest few. The free molecule is the lowest of up to four conformers, with its chain extended. A second search on the potential began from the lowest arrangements of the heads and their protons that it had found with ethyl tails.", "known_errors": "This kind of calculation missed our marks against measured monolayers, each of which was compared at its measured density, or else at the one with the lowest energy per molecule. For 33 layers the change of work function was off by 0.5 to 0.6 eV (69 to 87%, by the functional), mostly too negative, which is about as poor as guessing one value. Only 8 of those were measured from a clean face, and there rev-vdW-DF2 was off by 0.4 eV (56%). The tilts of 22 were off by 23° (109%), mostly too large. The thicknesses of 13 were off by 18%, and the densities of 18 by 19%, both mostly too small. The energies are unchecked. A second, harder search of 55 random layers found a packing over 0.1 eV lower for 3 of them, by up to 0.3 eV (16%). It moved their changes of work function, which depend strongly on the packing, by about 0.14 eV (12%) on average, and by up to 1.6 eV. Finer k-points moved 16 layers' energies by at most 0.02 eV (0.3% on average). The layer is a perfect crystal with at most three molecules in its cell, on a flat face. So small a cell can space the heads unevenly, which overstates a layer's crowding. A real layer has disordered chains, domains and pinholes, and may rebuild the face, as thiolates do on Cu, Ag and Au by binding adatoms. The search started from the stated form of the head, with acidic protons free to move, so another form may be lower. No barrier to forming the layer, or to its falling apart, was calculated. The energies leave out the entropy that a gas loses on binding, and any solvent, so they don't by themselves say which density forms. ", "face": {"name": "bare monoclinic HfO₂(-111)", "made": "The slab was cut from the bulk crystal, with 3 trilayers, of which the lowest is held. Its back is bare and relaxed. It keeps the lattice constants of r²SCAN+rVV10, and was relaxed again in each layer's own cell."}, "molecule": {"formula": "C₈H₁₈S", "smiles": "SCCCCCCCC", "R": "octyl"}, "equation": "R–SH → RS* + H*", "notation": "* marks what is on the face, and a negative energy is downhill from the clean face and the gas. The H* is on one of the face's anions. A tilt is from the face's normal, and the thickness runs from the clean face's highest atom to each molecule's highest, both other than H, and is averaged over the cell's molecules. The change of work function is that of the vacuum level over the face, against that under the slab. It leaves out band bending.", "layers": [{"molecules_per_nm²": 4.58, "area_per_molecule_Å²": 21.8, "molecules_in_the_cell": 2, "k_points": "3×3", "energy_of_the_equation_per_molecule_eV": {"rev-vdW-DF2": -1.73, "r²SCAN+rVV10": -1.9, "optB88-vdW": -2.05, "BEEF-vdW": -1.08}, "energy_per_area_in_rev-vdW-DF2_eV_per_nm²": -7.9, "change_of_work_function_eV": {"rev-vdW-DF2": -0.72, "r²SCAN+rVV10": -0.68, "optB88-vdW": -0.72, "BEEF-vdW": -0.66}, "tilt_of_each_tail_degrees": [40, 41], "thickness_Å": 9.3, "gauche_bonds_within_the_cell's_tails": 0, "each_molecule's_bonds_to_the_face_Å": ["S–Hf 2.92", "S–Hf 2.58"], "packings_relaxed_with_the_potential": 442, "DFT's_other_packings_above_it_eV_per_molecule": [0.17, 0.2], "notes_on_the_results": {"doubts": ["Protons moved as it relaxed. In each cell the molecules have given 1 to the face, where by the equation they give 2. The values are of the relaxed structure."]}}, {"molecules_per_nm²": 2.29, "area_per_molecule_Å²": 43.7, "molecules_in_the_cell": 1, "k_points": "3×3", "energy_of_the_equation_per_molecule_eV": {"rev-vdW-DF2": -2.16, "r²SCAN+rVV10": -2.43, "optB88-vdW": -2.45, "BEEF-vdW": -1.53}, "energy_per_area_in_rev-vdW-DF2_eV_per_nm²": -4.9, "change_of_work_function_eV": {"rev-vdW-DF2": -0.89, "r²SCAN+rVV10": -0.86, "optB88-vdW": -0.88, "BEEF-vdW": -0.81}, "tilt_of_each_tail_degrees": [70], "thickness_Å": 4.9, "gauche_bonds_within_the_cell's_tails": 0, "each_molecule's_bonds_to_the_face_Å": ["S–Hf 2.62, S–Hf 2.85"], "packings_relaxed_with_the_potential": 213, "DFT's_other_packings_above_it_eV_per_molecule": [0.09, 0.16]}], "between_the_densities": {"molecules_per_nm²_with_the_lowest_energy_per_molecule": {"rev-vdW-DF2": 2.29, "r²SCAN+rVV10": 2.29, "optB88-vdW": 2.29, "BEEF-vdW": 2.29}, "one_density_is_within_0.05_eV_of_the_lowest_in_every_method": true, "energy_of_each_added_molecule_eV": {"from 2.29 to 4.58 per nm²": {"rev-vdW-DF2": -1.3, "r²SCAN+rVV10": -1.4, "optB88-vdW": -1.6, "BEEF-vdW": -0.6}}, "note": "An added molecule's energy is a small difference between two layers, which magnifies their errors several times."}, "structure_of_one_layer": {"molecules_per_nm²": 4.58, "cell_Å": [[6.265, 3.678, 0.0], [-5.605, 3.678, 0.0], [0.0, 0.0, 42.0]], "atoms_Å": ["O -3.95 3.17 1.00 held", "O 4.99 4.09 1.45 held", "O -1.22 4.18 1.55 held", "Hf -2.43 2.31 1.90 held", "O 2.56 4.31 1.95 held", "Hf 3.79 2.56 2.16 held", "Hf 0.65 3.77 2.45 held", "O 1.77 1.99 2.14 held", "Hf -5.03 3.99 2.42 held", "O 0.22 5.78 2.94 held", "O -0.57 2.21 3.15 held", "O -3.36 3.06 3.49 held", "O 3.72 2.88 4.13", "O 1.03 3.84 4.50", "O 0.23 0.27 4.73", "Hf -0.11 5.70 5.04", "O -1.38 4.10 5.26", "Hf -0.28 2.25 5.30", "Hf -3.34 3.50 5.49", "O -2.23 1.68 5.54", "Hf 2.76 3.79 5.74", "O 1.79 1.81 6.07", "O 1.62 5.61 6.26", "O 4.52 2.94 6.60", "O -0.26 2.61 7.35", "O -3.02 3.54 7.67", "O 2.42 3.67 7.83", "Hf 1.47 1.70 8.22", "O -5.35 3.77 8.66", "Hf 2.03 5.62 8.48", "Hf 4.50 3.21 8.56", "O 0.03 5.07 8.64", "Hf -1.27 3.50 8.92", "O -2.21 1.53 9.11", "O -2.36 5.38 9.28", "O 0.45 2.60 9.86", "S 4.53 7.34 11.79", "C 3.33 8.65 12.29", "C 3.18 8.79 13.81", "C 2.31 10.00 14.21", "C 2.20 10.18 15.73", "C 1.40 11.43 16.15", "C 1.30 11.63 17.66", "C 0.52 12.89 18.05", "C 0.40 13.10 19.56", "H 2.37 8.42 11.80", "H 3.69 9.58 11.84", "H 4.19 8.90 14.26", "H 2.76 7.87 14.23", "H 1.30 9.89 13.78", "H 2.73 10.91 13.76", "H 3.21 10.25 16.17", "H 1.74 9.29 16.19", "H 1.86 12.32 15.69", "H 0.38 11.37 15.72", "H 0.82 10.74 18.12", "H 2.31 11.68 18.10", "H -0.50 12.84 17.61", "H 1.00 13.77 17.60", "H 1.39 13.21 20.03", "H -0.18 14.01 19.79", "H -0.10 12.25 20.05", "S 1.90 5.24 11.03", "C 0.48 6.26 11.55", "C 0.37 6.37 13.06", "C -0.50 7.56 13.45", "C -0.60 7.76 14.96", "C -1.39 9.01 15.33", "C -1.51 9.24 16.83", "C -2.29 10.50 17.17", "C -2.42 10.75 18.67", "H -0.45 5.83 11.12", "H 0.62 7.27 11.11", "H 1.38 6.50 13.49", "H -0.03 5.43 13.48", "H -1.51 7.46 13.02", "H -0.07 8.47 12.99", "H 0.42 7.83 15.38", "H -1.06 6.87 15.42", "H -0.92 9.89 14.85", "H -2.41 8.94 14.88", "H -1.99 8.36 17.30", "H -0.50 9.30 17.27", "H -3.30 10.44 16.71", "H -1.80 11.37 16.69", "H -1.43 10.84 19.14", "H -2.99 11.67 18.89", "H -2.94 9.91 19.16", "H -2.69 2.64 11.68", "H 0.96 3.26 10.42"]}, "run_times": ["rev-vdW-DF2 relaxation of a molecule in VASP, with the learned potential PET-MAD-S choosing the steps, 2 runs (27 atoms): 268 to 273 s each on 32 vCPUs (AMD EPYC).", "single points of a molecule in VASP, in rev-vdW-DF2, optB88-vdW, BEEF-vdW (27 atoms): 271 s on 32 vCPUs (AMD EPYC).", "single points of a molecule in VASP, in r²SCAN+rVV10 (27 atoms): 659 s on 32 vCPUs (AMD EPYC).", "search over packings with the learned potential PET-MAD-S and D3, 6 runs (54 to 90 atoms): 282 to 833 s each on 32 vCPUs (AMD EPYC, Intel Xeon).", "rev-vdW-DF2 relaxation in VASP, with the learned potential PET-MAD-S choosing the steps, 7 runs (63 to 90 atoms): 335 to 6,230 s each on 32 vCPUs (AMD EPYC, Intel Xeon).", "rev-vdW-DF2 relaxation in VASP, with the learned potential PET-MAD-S choosing the steps, 3 runs (36 atoms): 1,187 to 2,143 s each on 16 vCPUs (AMD EPYC, Intel Xeon).", "single points in VASP, in rev-vdW-DF2, optB88-vdW, BEEF-vdW, 2 runs (63 to 90 atoms): 526 to 1,096 s each on 32 vCPUs (AMD EPYC).", "single points in VASP, in r²SCAN+rVV10, 3 runs (36 to 90 atoms): 738 to 1,081 s each on 32 vCPUs (AMD EPYC).", "single points in VASP, in rev-vdW-DF2, with spin, 2 runs (63 to 90 atoms): 479 to 751 s each on 32 vCPUs (AMD EPYC).", "single points in VASP, in rev-vdW-DF2, optB88-vdW, BEEF-vdW (36 atoms): 1,134 s on 16 vCPUs (AMD EPYC).", "search over packings with the learned potential PET-MAD-S and D3, 6 runs (45 to 63 atoms): 170 to 523 s each on 16 vCPUs (AMD EPYC)."]}